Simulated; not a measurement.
{"material": "Fm-3m MnSe(100) on Fd-3m Si(100)", "family": "junctions of semiconductors and insulators", "design": {"substrate": "Si", "film": "MnSe", "fit": 1}, "method": "One abrupt interface between two stoichiometric slabs in vacuum, at 0 K, with the film strained to the substrate. Indices are on the axes of each space group's standard setting. Each crystal was relaxed beforehand in r²SCAN+rVV10 in VASP. The learned potential PET-MAD ranked its faces and endings, and with D3 chose the arrangement, and but for magnetic metals and some other magnets set the film's thinning and inner displacements and each slab's far face, which DFT holds as they are. r²SCAN+rVV10 in our DFT code (PAW, 480 eV, dipole correction) relaxed up to 6 Å on each side of the interface, and the same atoms of each slab alone, for up to three pairs of endings. The values are those of the pair with the highest work of separation less the cost of its two cuts, which is the potential's less what the bare slabs gain in DFT. A further search with PET-MAD and D3 then tried the film's other turns and mirror images, with the endings that had ranked first. The best placing of each was relaxed in the same way. They're ranked against single points of the first search's leading pair on that build. Another orientation is ranked by its joined cell's energy, as far as that holds with and without the change in the bare film's. A lead of under 0.05 J/m² counts as a tie, or under 0.2 where a cell has rearranged. Band edges are those of the unstrained bulk crystals in HSE06, plus any spin–orbit shift, lined up by the atoms' potentials in each slab's middle, and followed to the interface along any field there. The spin–orbit shifts of MnSe are from r²SCAN in VASP.", "check_against_measurements": {"summary": "The valence offsets were compared with published measurements on 103 pairs, whatever face was measured, and the conduction offsets on 40, many of them derived from measured gaps. They were 0.91 and 0.93 eV off (root mean square). Half of the valence offsets were within 0.38 eV, but 19 missed by over 1 eV, and the worst by 3.9 eV. Sorted afterwards, those with a face that is said to be made neutral by a partly filled plane, or with a warning of a field, did no better than predicting no change, and those with a gap of over 6 eV were about 1.2 eV off. The work and the dipole are unchecked. About a fifth of the library was added after this comparison: most of its magnets, ordered alloys and semimetals, every crystal of over 24 atoms, and those with Pr, Nd or a noble gas.", "properties": {"valence offset": {"bar": "missed, with a mean error in a change of 0.92 eV, against a bar of 0.35 and 1.76 for predicting no change", "least_change_taken_as_resolved": "0.95 eV"}, "conduction offset": {"bar": "missed, with a mean error in a change of 0.70 eV, against a bar of 0.35 and 1.42 for predicting no change", "least_change_taken_as_resolved": "0.95 eV"}}}, "known_limit": "Our DFT code often warns that a k-mesh, which is shifted off Γ, lacks the crystal's symmetry. For 107 bulk crystals with that warning, the HSE06 gaps were within 0.1 eV of VASP's. Its effect on the slabs is untested.", "warnings": ["HSE06 can miss a magnet's gap by over 1 eV. It makes those of iron(III)'s and chromium(III)'s oxides too wide, and those of manganese(II)'s compounds too narrow.", "Nothing tests how far the two crystals would react in time, or whether this interface could be grown. Other faces, endings or oxygen contents can give very different values."], "caution": "Some of these results are doubtful; see the notes after them.", "substrate": {"formula": "Si", "space_group": "Fd-3m", "lattice_lengths_A": [5.431, 5.431, 5.431], "face": "(100)", "cells_in_the_ending": 1, "outer_planes_before_relaxing": "Si, Si at 1.4 Å, Si at 2.7 Å", "hse06_gap_eV": 1.12, "r2scan_rvv10_gap_without_spin_orbit_coupling_eV": 0.73, "spin_orbit_coupling_included": false, "bare_ionisation_energy_eV": null, "bare_electron_affinity_eV": null}, "film": {"formula": "MnSe", "space_group": "Fm-3m", "lattice_lengths_A": [5.398, 5.398, 5.398], "face": "(100)", "cells_in_the_ending": 1, "outer_planes_before_relaxing": "Mn₂Se₂, Mn₂Se₂ at 2.7 Å", "on_the_relaxed_bare_face": "each element's outermost atom lies at a depth of 0.0 Å for Se and 0.2 Å for Mn", "space_group_note": "The group is that without the spins. The cell was relaxed in a magnetic order of lower symmetry.", "note": "The lattice lengths are the unstrained crystal's, and the bare levels the strained film's.", "hse06_gap_eV": 2.2, "r2scan_rvv10_gap_without_spin_orbit_coupling_eV": 1.46, "spin_orbit_coupling_included": true, "bare_ionisation_energy_eV": 4.95, "bare_electron_affinity_eV": 2.75}, "fit": "1 cell of MnSe(100) on 2 of Si(100), with [011] along [01-1], in 29.5 Å² and 74 atoms; the film is strained by +0.7% and +0.5% in the plane and −0.1% along its normal", "values": {"valence_offset_eV": -0.93, "conduction_offset_eV": 0.15, "work_of_separation_J_per_m2": null, "shortest_distance_across_A": 2.46, "interface_dipole_eV": null, "alignment": "straddling (type I), with the lower conduction edge in Si and the higher valence edge in Si"}, "standard_errors": {}, "definitions": {"valence_offset_eV": "The film's valence edge less the substrate's.", "conduction_offset_eV": "The film's conduction edge less the substrate's.", "work_of_separation_J_per_m2": "The energy to part the interface into two relaxed slabs, with the film still strained.", "shortest_distance_across_A": "The shortest distance between an atom of the substrate and one of the film.", "interface_dipole_eV": "How far joining raises the film's levels against the substrate's, from where a common vacuum level puts them."}, "search": ["Si ends, before relaxing and in one cell of its face, in Si, Si at 1.4 Å, Si at 2.7 Å", "MnSe ends, before relaxing and in one cell of its face, in Mn₂Se₂, Mn₂Se₂ at 2.7 Å", "the far face of Si, away from the interface, is capped with hydrogen, which the count of atoms includes", "the potential has no spin, and was given Mg in place of Mn"], "other_endings": null, "bonding": "shortest distance across 2.46 Å (Se–Si, the film's atom first); contacts within 1.17 times their covalent radii and 0.7 Å of both atoms' shortest: Se–Si 3.4 per nm² at 2.46 Å, Mn–Si 3.4 per nm² at 2.54 Å", "magnetism": ["bulk MnSe is antiferromagnetic, with 4.4 µB on Mn, which came lowest from 3 collinear starts in VASP's r²SCAN before it was relaxed, by 59 meV for each magnetic atom; longer and non-collinear orders weren't tried, and the real crystal's may differ", "in our DFT code, by Hirshfeld's partition and not in VASP's spheres, its magnetic atoms nearest the interface have 4.4 µB on Mn, against 4.5 µB on Mn at the bare face; inside the slab they have 4.4 µB on Mn", "MnSe's cells are counted as magnetic ones, and its slab's moments needn't cancel", "MnSe's spin–orbit shifts are for one arbitrary direction of its spins", "with spins started as in the bulk, the joined cell has 0.0 µB, and its parts 0.0"], "moments_of_the_structures_atoms_bohr_magnetons": [-0.0, -0.0, -0.0, -0.0, -0.0, -0.0, -0.0, -0.0, -0.0, -0.0, -0.0, -0.0, -0.0, -0.0, -0.0, -0.0, -0.01, -0.0, -0.0, -0.0, -0.0, -0.0, -0.0, -0.0, -0.0, -0.0, -0.0, -0.0, -0.0, -0.0, -0.0, -0.0, -0.0, -0.0, -0.01, -0.02, -0.0, -0.0, 4.48, 0.05, -4.48, -0.05, 4.43, -0.01, -4.43, 0.01, 4.39, 0.01, -4.39, -0.01, 4.39, -0.0, -4.39, 0.0, 4.39, -0.0, -4.39, -0.0, 4.39, -0.0, -4.39, -0.0, 4.4, -0.01, -4.39, -0.01, 4.42, 0.01, -4.39, 0.01, 4.38, 0.01, -4.39, 0.04], "structure": {"cell_A": [[0.0, 3.84, 0.0], [-7.681, 0.0, 0.0], [0.0, 0.0, 61.44]], "symbols": "Si Si Si Si Si Si Si Si Si Si Si Si Si Si Si Si Si H H Si Si Si Si Si Si Si Si Si Si Si Si Si Si Si Si Si H H Mn Se Mn Se Mn Se Mn Se Mn Se Mn Se Mn Se Mn Se Mn Se Mn Se Mn Se Mn Se Mn Se Mn Se Mn Se Mn Se Mn Se Mn Se", "substrate_atoms": 38, "positions_from_the_learned_potential_A": [[-1.92, 2.22, 8.33], [-3.84, 1.9, 9.62], [-3.84, 3.82, 10.98], [-1.92, 0.0, 12.34], [-1.92, 1.92, 13.69], [-3.84, 1.92, 15.05], [-3.84, -0.0, 16.41], [-1.92, -0.0, 17.76], [-1.92, 1.92, 19.12], [-3.84, 1.92, 20.48], [-3.84, -0.0, 21.84], [-1.92, -0.0, 23.2], [-1.92, 1.92, 24.55], [-3.83, 1.91, 25.85], [-3.83, 3.83, 27.17], [-2.02, 3.75, 28.69], [-2.83, 1.79, 29.81], [-1.93, 3.69, 8.11], [-1.92, 1.66, 6.96], [-5.76, 2.22, 8.33], [-0.0, 1.9, 9.62], [-7.68, 3.82, 10.98], [-5.76, 0.0, 12.34], [-5.76, 1.92, 13.69], [-7.68, 1.92, 15.05], [0.0, 0.0, 16.41], [-5.76, 3.84, 17.76], [-5.76, 1.92, 19.12], [-7.68, 1.92, 20.48], [-7.68, 3.84, 21.84], [-5.76, 3.84, 23.2], [-5.76, 1.92, 24.55], [-0.01, 1.93, 25.97], [-0.02, 0.01, 27.38], [-5.68, 0.13, 28.6], [-5.18, 2.06, 29.86], [-5.77, 3.69, 8.11], [-5.76, 1.66, 6.96], [-0.94, 2.81, 54.26], [-2.86, 0.88, 54.48], [-4.78, 2.81, 54.26], [-6.7, 0.88, 54.48], [-2.86, 0.89, 51.74], [-4.78, 2.8, 51.63], [-6.7, 0.89, 51.74], [-0.94, 2.8, 51.63], [-4.78, 2.81, 48.93], [-6.7, 0.89, 48.93], [-0.94, 2.81, 48.93], [-2.86, 0.89, 48.93], [-6.7, 0.89, 46.24], [-0.94, 2.81, 46.24], [-2.86, 0.89, 46.24], [-4.78, 2.81, 46.24], [-0.95, 2.81, 43.54], [-2.87, 0.89, 43.54], [-4.79, 2.81, 43.54], [-6.71, 0.89, 43.54], [-2.87, 0.89, 40.84], [-4.79, 2.81, 40.84], [-6.71, 0.89, 40.84], [-0.95, 2.81, 40.84], [-4.79, 2.81, 38.15], [-6.71, 0.89, 38.15], [-0.95, 2.81, 38.15], [-2.87, 0.89, 38.15], [-6.68, 0.86, 35.4], [-1.01, 2.79, 35.42], [-2.89, 0.89, 35.57], [-4.71, 2.8, 35.26], [-0.85, 2.85, 32.81], [-2.67, 1.17, 32.15], [-4.97, 2.66, 32.47], [-6.75, 0.79, 32.75]], "relaxed_positions_A": [[-1.92, 2.22, 8.33], [-3.84, 1.9, 9.62], [-3.84, 3.82, 10.98], [-1.92, 0.0, 12.34], [-1.92, 1.92, 13.69], [-3.84, 1.92, 15.05], [-3.84, 0.0, 16.41], [-1.92, 0.0, 17.76], [-1.92, 1.92, 19.12], [-3.84, 1.92, 20.48], [-3.84, 0.0, 21.84], [-1.92, 0.0, 23.2], [-1.92, 1.92, 24.55], [-3.83, 1.92, 25.86], [-3.84, 3.84, 27.19], [-2.01, 3.76, 28.7], [-2.82, 1.81, 29.83], [-1.93, 3.69, 8.11], [-1.92, 1.66, 6.96], [-5.76, 2.22, 8.33], [-0.0, 1.9, 9.62], [-7.68, 3.82, 10.98], [-5.76, 0.0, 12.34], [-5.76, 1.92, 13.69], [-7.68, 1.92, 15.05], [0.0, 0.0, 16.41], [-5.76, 3.84, 17.76], [-5.76, 1.92, 19.12], [-7.68, 1.92, 20.48], [-7.68, 3.84, 21.84], [-5.76, 3.84, 23.2], [-5.76, 1.92, 24.55], [-0.01, 1.93, 25.98], [-0.01, 0.02, 27.39], [-5.68, 0.12, 28.64], [-5.19, 2.06, 29.91], [-5.77, 3.69, 8.11], [-5.76, 1.66, 6.96], [-0.92, 2.8, 54.19], [-2.84, 0.87, 54.41], [-4.76, 2.8, 54.19], [-6.68, 0.87, 54.41], [-2.84, 0.88, 51.67], [-4.76, 2.79, 51.56], [-6.68, 0.88, 51.67], [-0.92, 2.79, 51.56], [-4.76, 2.8, 48.86], [-6.68, 0.88, 48.86], [-0.92, 2.8, 48.86], [-2.84, 0.88, 48.86], [-6.68, 0.88, 46.17], [-0.92, 2.8, 46.17], [-2.84, 0.88, 46.17], [-4.76, 2.8, 46.17], [-0.93, 2.8, 43.47], [-2.85, 0.88, 43.47], [-4.77, 2.8, 43.47], [-6.69, 0.88, 43.47], [-2.85, 0.88, 40.78], [-4.77, 2.8, 40.78], [-6.69, 0.88, 40.78], [-0.93, 2.8, 40.78], [-4.78, 2.8, 38.08], [-6.7, 0.88, 38.08], [-0.94, 2.8, 38.08], [-2.86, 0.88, 38.08], [-6.67, 0.86, 35.36], [-1.02, 2.8, 35.42], [-2.9, 0.88, 35.47], [-4.72, 2.79, 35.31], [-0.88, 2.84, 32.82], [-2.68, 1.2, 32.2], [-5.03, 2.6, 32.39], [-6.76, 0.76, 32.8]], "largest_force_eV_per_A": 0.068}, "notes_on_the_results": {"warnings": ["Alone, the slab of Si has rearranged, moving an atom of Si by 1.3 Å, much as in the joined cell. Its bare levels are that slab's, and the work is measured against it.", "The comparison with measurements was made on an earlier build than this pair's runs, and wasn't repeated on theirs."], "why_null": "Values of bare_ionisation_energy_eV, bare_electron_affinity_eV, work_of_separation_J_per_m2, interface_dipole_eV and other_endings that aren't known to be sound are left out."}, "run_times": ["structure search with the learned potential PET-MAD and D3 (74 atoms): 92 s on 16 vCPUs (Intel Xeon).", "r²SCAN+rVV10 potentials and edges of a bulk crystal in our DFT code, 2 runs (2 to 4 atoms): 5 to 10 s each on 16 vCPUs (AMD EPYC, Intel Xeon).", "HSE06 band edges of a bulk crystal in our DFT code, 2 runs (2 to 4 atoms): 6 to 18 s each on 16 vCPUs (AMD EPYC, Intel Xeon).", "r²SCAN+rVV10 relaxation of a slab in our DFT code, 3 runs (36 to 74 atoms): 71 to 272 s each on 16 vCPUs (AMD EPYC).", "r²SCAN+rVV10 single point of a slab in our DFT code, 3 runs (36 to 74 atoms): 25 to 183 s each on 16 vCPUs (AMD EPYC).", "structure search with the learned potential PET-MAD and D3 (74 atoms): 154 s on 16 vCPUs (AMD EPYC).", "r²SCAN+rVV10 single point of a slab, with spin, in our DFT code, 2 runs (74 atoms): 133 to 185 s each on 16 vCPUs (AMD EPYC, Intel Xeon).", "r²SCAN+rVV10 single point of a slab in our DFT code, 2 runs (38 atoms): 16 to 27 s each on 8 vCPUs (AMD EPYC, Intel Xeon).", "r²SCAN+rVV10 single point of a slab, with spin, in our DFT code, 2 runs (36 atoms): 122 to 253 s each on 8 vCPUs (Intel Xeon).", "potentials and band edges of a bulk crystal in our DFT code, in r²SCAN+rVV10, 2 runs (2 to 4 atoms): 4 to 6 s each on 16 vCPUs (AMD EPYC, Intel Xeon).", "r²SCAN+rVV10 relaxation of a slab in our DFT code (74 atoms): 198 s on 16 vCPUs (Intel Xeon).", "r²SCAN+rVV10 relaxation of a slab in our DFT code, 2 runs (36 to 38 atoms): 119 to 182 s each on 8 vCPUs (Intel Xeon).", "HSE06 band edges of Si, at listed points and over the zone, in our DFT code (2 atoms): 7 s on 16 vCPUs (AMD EPYC).", "HSE06 band edges of MnSe, at listed points and over the zone, in our DFT code (4 atoms): 13 s on 16 vCPUs (AMD EPYC)."]}